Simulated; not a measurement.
{"what": "One Kr atom of 25 eV hits amorphous SiO₂ with 4.1 Si–CH₃ per nm², along the normal, as an ion from a plasma would", "aimed_at": "point 1 of an evenly scattered sequence", "series": "Other records change one of the energy, the projectile, the angle, the aim and the surface.", "method": "Born–Oppenheimer dynamics on r²SCAN forces from plane-wave PAW DFT in VASP, at a cutoff of 400 eV, with the PAW files O_GW_new, Si_GW, H_GW, C_GW_new and Kr_GW, the Γ point, Gaussian smearing of 0.08 eV and no dipole correction. Our script moved the atoms by velocity Verlet, with a varying time step. The slab was relaxed in r²SCAN, to forces of 0.09 eV/Å, and starts at rest, with no thermal or zero-point motion. The Kr arrives as a neutral atom with 25 eV far from the surface, and stands for an ion that has been neutralised on its way in. The atoms at the slab's back are on weak springs, with friction and a mass of at least 16 daltons, so that they take up the shock as a deep solid would. Atoms over 6.8 Å to the side of the first contact have a weaker friction, which takes up what would have spread sideways, unless the projectile has touched them or they're off their sites. Spin-polarised states are tried as atoms come loose. They're also tried every 70 steps while a bond is broken. From 561 fs on, up to 32 more trials come every four steps while a recoil of B, C, N, O, S, Se, Mo or W that has been torn from its bonds has no moment, or has come back with a high spin (when a lower one is tried), and up to 20 of them every ten steps while a bond is broken and there's no spin. A torn recoil counts as loose. If a trial's state is lower, and the atom or group that gains the moment is loose, that gets the difference back as motion, having been pulled back by too high a state. Otherwise the difference is lost. Whatever comes clear of the slab is taken out of the cell, and its energy is corrected for the rest of its way by calculating it and the slab apart. The run ends 60 fs after the last atom had 1 eV or was on its way out, or at a limit of time or steps. It goes on for up to 510 fs after the hardest collision while a halogen, or a projectile heavier than He, is driven in and most of the energy is potential, since it may then rebound. This one reached its limit at 561 fs, and was continued while something was on its way out, for up to half as long again. If a bond has changed, an atom other than H is over 2 Å from its place, or the slab has gained or lost an atom, it's then relaxed with its back held, which is a sudden quench.", "surface": "The slab was cut from a glass that the learned potential PET-MAD-S 1.6 quenched from the melt, and that r²SCAN+rVV10 relaxed to zero stress. Its lower part is held, and the cut bonds there are capped with H or OH. That potential chose which silanols to condense, and annealed the top, and r²SCAN+rVV10 then chose among several forms. CH₃ took the place of every silanol's OH, and one Si bears two. This is one patch of 1.5 nm² of one glass, whose sites differ from each other and from other patches'. It has strained small rings, and hollows about 5 Å deep. Its CH₃ are crowded, so taking one off can also release strain. For this impact it was repeated sideways, to 2 times the area. The cell is Si₅₈C₁₂O₁₀₈H₄₈, over 290 Å², and 11.3 Å thick. Here only 38 atoms count as its back, and the rest are free.", "known_errors": "This is one trajectory, and no yield or mean. The first collision changes smoothly with the aim and the energy, but what leaves and what damage stays can change wholly with a shift of a few tenths of an Å, as a real surface's vibrations would bring. The surface is undamaged, where one under a plasma is soon disordered. The electrons stay in their ground state, so an ion's neutralisation energy and any heating of the electrons are left out. Along the part of its path that lies no more than 1 Å outside the slab, Lindhard and Scharff's formula puts the projectile's loss to them at 2.2 eV (9% of its energy), which is only a rough guide for so slow an atom, and ignores the slab's gap, which should lessen it. The usual cells' sizes and frictions were tested with the learned potential NEP89 and a ZBL repulsion, on 780 impacts of Ar at 25 to 75 eV on 13 surfaces, against cells of about 800 to 1,500 atoms, which for the amorphous ones were wider but no deeper. The projectile's fate was the same in 97%, and the energy that it kept differed by a mean 0.4% of the impact's. Where either cell lost an atom off its top, both lost as many in about 70%. The counts of broken bonds differed by 28% of their mean. This sort of impact hasn't been checked against measurements.", "doubts": ["Some of these results are doubtful; see the notes after them."], "depths": "Depths count down from the host's top, which is the highest atom of its own elements in the slab at rest, outside any loose molecule, and are negative above that. Bonds are judged by distance.", "first_atoms_near_the_line_of_flight_in_r²SCAN": [{"atom": "H", "depth_Å": -1.21, "off_the_line_by_Å": 0.98, "bonded_to": "1 C", "its_shortest_bond_Å": 1.09, "Bader_charge_e": 0.07}, {"atom": "H", "depth_Å": -1.36, "off_the_line_by_Å": 1.54, "bonded_to": "1 C", "its_shortest_bond_Å": 1.1, "Bader_charge_e": 0.05}, {"atom": "C", "depth_Å": -1.01, "off_the_line_by_Å": 1.72, "bonded_to": "1 Si and 3 H", "its_shortest_bond_Å": 1.09, "Bader_charge_e": -0.86}, {"atom": "H", "depth_Å": -1.05, "off_the_line_by_Å": 1.84, "bonded_to": "1 C", "its_shortest_bond_Å": 1.1, "Bader_charge_e": 0.07}], "outcome_in_r²SCAN": "The Kr is reflected, and keeps 2.06 eV (8.2% of its energy). Nothing else leaves within 678 fs. No bond is left broken or new.", "the_trajectory_in_r²SCAN": {"fs": 678, "steps": 483, "the_projectile's_greatest_depth_Å": 3.86, "its_closest_approaches_Å": {"C": 2.26, "H": 1.9, "O": 2.5, "Si": 2.03}, "what_came_clear": [{"what": "Kr", "through": "the top", "clear_after_fs": 678, "kinetic_energy_far_away_eV": 2.06, "degrees_from_the_normal": 32, "turned_by_degrees": 148, "cost_of_the_rest_of_its_way_when_taken_out_eV": 0.01}], "greatest_kinetic_energy_of_one_of_the_slab's_atoms_eV": {"O": {"in_the_trajectory": 0.56, "from_a_head-on_collision_of_two_free_atoms": 13.46}, "Si": {"in_the_trajectory": 2.04, "from_a_head-on_collision_of_two_free_atoms": 18.8}, "C": {"in_the_trajectory": 2.5, "from_a_head-on_collision_of_two_free_atoms": 10.96}, "H": {"in_the_trajectory": 0.63, "from_a_head-on_collision_of_two_free_atoms": 1.17}}, "where_the_energy_is_at_the_end_eV": {"the_motion_of_all_that_left": 2.06, "the_motion_of_all_that_stayed": 4.7, "potential_energy": 4.04, "taken_up_by_friction": 16.85, "lost_by_the_total's_error": -2.65}, "some_steps": {"columns": ["fs", "the projectile's depth, Å", "its kinetic energy, eV", "its nearest atom, Å", "the slab's kinetic energy, eV", "the potential energy, eV"], "rows": [[1.3, -4.13, 25.0, "H 3.08", 0.0, 0.0], [10.3, -3.44, 24.7, "H 2.46", 0.01, 0.29], [19.3, -2.77, 23.02, "H 2.07", 0.21, 1.75], [28.3, -2.15, 19.3, "H 2.07", 1.17, 4.49], [35.8, -1.67, 15.8, "H 1.98", 2.61, 6.56], [38.8, -1.5, 14.48, "H 1.92", 3.47, 7.01], [50.8, -0.87, 10.93, "H 2.07", 6.49, 7.54], [64.5, -0.25, 7.87, "Si 2.03", 6.26, 10.86], [174.6, 2.62, 5.14, "O 3.03", 8.78, 9.08], [349.4, 3.03, 2.18, "O 3.09", 7.44, 8.45], [489.4, 0.47, 1.52, "H 2.59", 5.68, 7.33], [668.7, -2.82, 2.07, "H 3.34", 4.5, 4.43]]}}, "the_hardest_collision": {"about": "The step with the greatest force on the projectile, before anything had left. Its potential energy counts from the slab at rest and the projectile far away, and is a single point in each method on r²SCAN's structures.", "fs": 35.8, "depth_Å": -1.67, "nearest_atom": "H", "distance_Å": 1.98, "r²SCAN_force_eV_per_Å": 9.0, "the_projectile's_kinetic_energy_eV": 15.8, "potential_energy_eV": {"r²SCAN": 6.56, "r²SCAN+rVV10": 6.42, "PBEsol": 6.08, "RPBE": 7.22}, "the_methods'_spread": "1.14 eV, which is 5% of the impact's energy"}, "starting_structure": {"about": "36 atoms at and beneath the first contact, relaxed in r²SCAN. All places are in Cartesian Å, with x and y from the aim, and z from the host's top. The line of flight crosses x = y = 0 at z = 3.84.", "cell": [[11.864, 12.041, 0.0], [-12.232, 12.041, 0.0], [0.0, 0.0, 25.3]], "r²SCAN_gap_on_these_k-points_eV": 6.16, "atoms": ["H -0.20 -2.43 1.82", "H 3.97 0.93 1.70", "H -0.04 1.54 1.36", "H 0.41 -0.89 1.21", "H -1.31 -1.29 1.05", "H 3.80 -2.64 1.04", "C -0.29 -1.70 1.01", "C 4.56 0.92 0.78", "H 4.60 -0.10 0.40", "H 2.32 -0.50 0.37", "C -0.29 1.67 0.30", "H -0.65 2.70 0.18", "H -1.11 0.99 0.05", "O 2.33 2.50 -0.42", "Si 3.93 2.18 -0.43", "O -1.22 -3.77 -0.48", "Si -0.07 -2.63 -0.55", "O 1.34 -3.48 -0.61", "C 2.07 -0.22 -0.66", "H -0.31 4.63 -0.72", "Si 1.17 1.38 -0.80", "Si 2.90 -3.80 -0.95", "H 1.51 -1.01 -1.13", "H 3.00 -0.15 -1.23", "O -0.39 -1.75 -1.93", "O 4.30 1.79 -2.02", "O 3.32 -2.68 -2.05", "O 0.65 1.47 -2.36", "O -1.07 3.40 -2.86", "O 0.52 -3.65 -3.40", "Si 0.16 -2.07 -3.43", "Si 0.25 2.59 -3.44", "Si 3.03 -2.14 -3.54", "O 1.61 -1.33 -3.63", "O -0.88 -1.85 -4.65", "O -0.14 1.99 -4.90"]}, "notes_on_the_results": {"doubts": ["The total energy rose by up to 2.65 eV (11% of the impact's energy).", "The total energy's final error, of 2.65 eV (11% of the impact's energy), is over a tenth of the little that the projectile lost.", "The run reached its limit of steps at 561 fs, and was stopped at 678, so more might yet have happened."]}, "run_times": ["r²SCAN relaxation in VASP, 2 runs (226 atoms): 3,784 to 5,189 s each on 32 vCPUs (AMD EPYC).", "single points of a free atom or molecule in VASP, in several spin states (r²SCAN) (1 atoms): 33 s on 16 vCPUs (AMD EPYC).", "a leg of a r²SCAN trajectory in VASP, 9 runs (227 atoms): 2,129 to 7,372 s each on 32 vCPUs (AMD EPYC, Intel Xeon).", "single points in VASP (r²SCAN, r²SCAN+rVV10, PBEsol, RPBE), 2 runs (226 to 227 atoms): 797 to 1,049 s each on 32 vCPUs (AMD EPYC).", "single points of a free atom or molecule in VASP, in several spin states (r²SCAN, r²SCAN+rVV10, PBEsol, RPBE) (1 atoms): 46 s on 16 vCPUs (AMD EPYC).", "r²SCAN single point in VASP, with Bader's charges by critic2 (226 atoms): 591 s on 32 vCPUs (Intel Xeon)."]}